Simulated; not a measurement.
{"property": "how strain changes a point defect's energies", "host": "zinc-blende GaAs", "formula": "GaAs", "defect": "Se on a site of As paired with an interstitial H", "symbol": "Se_As–H_i", "method": "Plane-wave PAW DFT, in a supercell of 256 sites with one k-point away from Γ, Gaussian smearing of 0.01 eV and no symmetry, at 0 K and without vibrations, dispersion or spin–orbit coupling. Each charge starts from its own lowest site, structure and spin, which a search of many sites, rebonded shapes and random moves had found in r²SCAN and HSE06, without strain and with an older build. HSE06 relaxed the atoms to 0.005 eV/Å without strain, and to 0.01 at each strain of the series. DD-r²SCAN and r²SCAN each moved the atoms again, without strain. Each method has its own lattice and elastic constants, and its cutoff's middle is 510 eV in HSE06, 570 eV in DD-r²SCAN and 570 eV in r²SCAN. DD-r²SCAN is a dielectric-dependent global hybrid on r²SCAN, whose 8.6% of exact exchange is the inverse of r²SCAN's optical permittivity. G₀W₀ gives only the slope of the host's gap, on r²SCAN's orbitals and lattice and among 6×6×6 k-points, and warned that its gap or screening isn't converged. Each relaxed cell was searched for lower electronic states. A strained one starts from the unstrained structure and magnetic order, so another form may come lower under strain. Dipoles come from the stress less the perfect supercell's, averaged over the defect's own symmetry. Charged formation energies have Kumagai and Oba's correction, with r²SCAN's static permittivity and its slope in the strain. Their dipoles take the band edge's own slope, in place of the program's estimated offset.", "known_error": "Against measurements, and as a share of their mean size, HSE06 missed the volumes of 12 dopants in Si, Ge, GaAs and diamond by 20% on average, the pressure shifts of 16 levels in Si, Ge, GaAs and InP by 19%, and the traceless dipoles of 6 defects in Si and diamond by 26%, with every clear sign right. Most of those levels' shifts are largely the band's own. No other host was checked, and so no oxide or nitride.", "definitions": "Strain and stress are positive in tension. The conventional cell's a lies along x and its b in the plane of x and y, and tensors are listed as xx, yy, zz, yz, xz and xy. The elastic dipole is minus the formation energy's slope in the strain, with the atoms' chemical potentials fixed. The relaxation volume is that energy's slope in the pressure, where 1 Å³ is 6.24 meV/GPa. It's the crystal's change of volume at a fixed number of sites. An atom's listed neighbours are only its nearest, and may leave out bonds that are over about a tenth longer. A charged defect's values depend on where its electrons go, and have the Fermi level tied to the valence band's top unless they name the conduction band. Where a strain splits either edge, dipoles and slopes take its mean, while the series takes the highest valence state and the lowest conduction one. Under biaxial strain the crystal is a film on the named plane with a free face, and under uniaxial stress a bar along the named direction with free sides, both by linear elasticity. Slopes are for the printed orientation under each equivalent plane or direction. The series takes at each sign the one that lowers the energy most, as if the defect could turn. Each charge is oriented and turned by itself, so the difference of two charges' printed slopes needn't be a level's.", "notes": ["At the charge +2: In the search this pair lay above its separated parts at every Fermi level, so it isn't bound, and would last only while they can't move."], "host_crystal": {"space_group": "F-43m", "a_b_c_Å": {"HSE06": [5.683, 5.683, 5.683], "DD-r²SCAN": [5.658, 5.658, 5.658], "r²SCAN": [5.668, 5.668, 5.668]}, "volume_per_atom_Å3": {"HSE06": 22.95, "DD-r²SCAN": 22.64, "r²SCAN": 22.76}, "bulk_modulus_GPa": {"HSE06": 72, "DD-r²SCAN": 75, "r²SCAN": 72}, "elastic_constants_in_HSE06_GPa": {"C11": 117, "C12": 50, "C44": 60}, "band_gap_eV": {"HSE06": 1.29, "DD-r²SCAN": 1.4, "r²SCAN": 0.96}, "gap_under_pressure_meV_per_GPa": {"HSE06": 118.0, "DD-r²SCAN": 113.3, "r²SCAN": 110.7, "G₀W₀": 123.9}, "dipole_to_add_per_unit_charge_for_the_conduction_band_in_HSE06_eV": [8.5, 8.5, 8.5, 0.0, 0.0, 0.0]}, "states": [{"charge": 2, "net_spin_μB": 0, "structure_in_HSE06": {"point_group_within_0.04_Å": "m", "in_words": "One Se has 4 Ga at 2.48 to 2.61 Å, and lies on a site of As, which in the perfect crystal has 4 neighbours at a mean 2.46 Å. One H lies between the sites, with 1 As at 1.54 Å and 1 Ga at 1.86 Å. The host's other largest moves are Ga by 0.55 Å and As by 0.39 Å.", "nearest_atoms_Å": ["Se 0.30 1.09 -1.09", "H -0.30 -1.09 1.09", "As 0.53 -2.02 2.02", "Ga -1.51 -0.10 0.10", "Ga -1.21 2.58 -2.58", "Ga 1.80 2.56 0.46", "Ga 1.80 -0.46 -2.56"]}, "Bader_charges_and_volumes_in_HSE06": "Se -0.84 e and 31.6 Å³; H -0.35 e and 7.7 Å³; the perfect host's As -0.81 e and 29.4 Å³; the perfect host's Ga +0.81 e and 16.5 Å³", "elastic_dipole_eV": {"HSE06": [8.3, 8.2, 8.2, -1.0, 1.5, -1.5], "DD-r²SCAN": [8.6, 8.5, 8.5, -1.0, 1.5, -1.5], "r²SCAN": [8.5, 8.4, 8.4, -1.0, 1.4, -1.4]}, "relaxation_volume_Å3": {"HSE06": 18.3, "DD-r²SCAN": 18.3, "r²SCAN": 18.7}, "relaxation_volume_with_the_Fermi_level_at_the_conduction_band_Å3": {"HSE06": 56.1, "DD-r²SCAN": 54.6, "r²SCAN": 54.2}, "slopes_of_the_formation_energy": {"meV_per_%_of_biaxial_strain": {"(0 0 1), (0 1 0)": {"HSE06": -96, "DD-r²SCAN": -99, "r²SCAN": -98}, "(1 0 0)": {"HSE06": -93, "DD-r²SCAN": -96, "r²SCAN": -96}}, "meV_per_%_of_strain_under_uniaxial_stress": {"[1 1 0], [1 0 -1]": {"HSE06": -32, "DD-r²SCAN": -34, "r²SCAN": -34}, "[1 -1 0], [1 0 1]": {"HSE06": -62, "DD-r²SCAN": -63, "r²SCAN": -62}, "[0 1 1]": {"HSE06": -35, "DD-r²SCAN": -37, "r²SCAN": -37}, "[0 1 -1]": {"HSE06": -56, "DD-r²SCAN": -58, "r²SCAN": -57}}}}, {"charge": 0, "net_spin_μB": 0, "structure_in_HSE06": {"point_group_within_0.04_Å": "3m", "in_words": "One H lies between the sites, with 1 Ga at 1.62 Å. One Se has 3 Ga at 2.49 Å, and lies on a site of As, which in the perfect crystal has 4 neighbours at a mean 2.46 Å. The host's other largest moves are Ga by 0.89 Å.", "nearest_atoms_Å": ["Se 1.43 1.43 -1.43", "H -1.43 -1.43 1.43", "Ga -0.50 -0.50 0.50", "Ga 2.89 2.89 -0.04", "Ga 0.04 2.89 -2.89", "Ga 2.89 0.04 -2.89"]}, "Bader_charges_and_volumes_in_HSE06": "H -0.47 e and 6.6 Å³; Se -0.83 e and 32.8 Å³", "elastic_dipole_eV": {"HSE06": [3.3, 3.3, 3.3, -0.7, -0.7, 0.7], "DD-r²SCAN": [3.5, 3.5, 3.5, -0.7, -0.7, 0.7], "r²SCAN": [3.4, 3.4, 3.4, -0.7, -0.7, 0.7]}, "relaxation_volume_Å3": {"HSE06": 7.2, "DD-r²SCAN": 7.5, "r²SCAN": 7.6}, "slopes_of_the_formation_energy": {"meV_per_%_of_biaxial_strain": {"(0 0 1), (0 1 0), (1 0 0)": {"HSE06": -37, "DD-r²SCAN": -40, "r²SCAN": -39}}, "meV_per_%_of_strain_under_uniaxial_stress": {"[1 1 0], [1 0 -1], [0 1 -1]": {"HSE06": -25, "DD-r²SCAN": -27, "r²SCAN": -26}, "[1 -1 0], [0 1 1], [1 0 1]": {"HSE06": -11, "DD-r²SCAN": -13, "r²SCAN": -13}}}}], "levels": [{"transition": "(+2/0)", "above_the_valence_band_eV": {"HSE06": 0.34, "DD-r²SCAN": 0.3, "r²SCAN": 0.12}, "growth_of_its_distance_from_the_valence_band_meV_per_GPa": {"HSE06": -35, "DD-r²SCAN": -34, "r²SCAN": -35}, "growth_of_its_distance_from_the_conduction_band_meV_per_GPa": {"HSE06": 153, "DD-r²SCAN": 147, "r²SCAN": 146}}], "agreement_of_the_methods": "Each of the defect's volumes and slopes has 3 methods. Of the 14 that aren't close to zero, they agree on every sign, and their range is a median 4% of the largest size. They agree on the order of the charges' volumes.", "series_in_HSE06": {"hydrostatic_pressure": {"volume_change_%": [-1.5, 0.0, 1.5], "pressure_GPa": [1.12, 0.0, -1.04], "band_gap_eV": [1.413, 1.285, 1.158], "charge_+2": {"change_in_formation_energy_meV": [126, 0, -122], "the_same_at_the_conduction_band_meV": [382, 0, -376], "mean_distance_from_Se_to_its_4_nearest_Ga_Å": [2.556, 2.572, 2.587], "mean_distance_from_H_to_its_1_nearest_As_Å": [1.539, 1.541, 1.544]}, "charge_0": {"change_in_formation_energy_meV": [48, 0, -49], "mean_distance_from_H_to_its_1_nearest_Ga_Å": [1.618, 1.617, 1.616], "mean_distance_from_Se_to_its_3_nearest_Ga_Å": [2.483, 2.493, 2.503]}, "(+2/0)_above_the_valence_band_eV": [0.304, 0.342, 0.378]}, "biaxial_strain_on_(0 0 1)_unless_another_is_named": {"strain_%": [-2.0, -1.0, 0.0, 1.0, 2.0], "stress_GPa": [-2.67, -1.29, 0.0, 1.2, 2.32], "volume_change_per_unit_strain": 1.15, "band_gap_eV": [1.393, 1.343, 1.285, 1.115, 0.947], "rise_of_the_valence_top_beyond_its_mean_slope_meV": [83, 39, 0, 72, 139], "what_spin–orbit_coupling_would_add_to_that_rise_meV": [1, 0, 0, -30, -49], "charge_+2": {"plane": ["(1 0 0)", "(1 0 0)", null, "(0 0 1)", "(0 0 1)"], "change_in_formation_energy_meV": [336, 167, 0, 44, 76], "the_same_at_the_conduction_band_meV": [551, 283, 0, -296, -601], "mean_distance_from_Se_to_its_4_nearest_Ga_Å": [2.554, 2.563, 2.572, 2.585, 2.598], "mean_distance_from_H_to_its_1_nearest_As_Å": [1.54, 1.541, 1.541, 1.543, 1.544]}, "charge_0": {"change_in_formation_energy_meV": [72, 37, 0, -38, -77], "mean_distance_from_H_to_its_1_nearest_Ga_Å": [1.618, 1.618, 1.617, 1.617, 1.616], "mean_distance_from_Se_to_its_3_nearest_Ga_Å": [2.478, 2.485, 2.493, 2.5, 2.508]}, "(+2/0)_above_the_valence_band_eV": [0.211, 0.277, 0.342, 0.301, 0.266]}, "uniaxial_stress_along_[1 1 0]_unless_another_is_named": {"strain_%": [-1.0, 0.0, 1.0], "stress_GPa": [-1.25, 0.0, 1.19], "volume_change_per_unit_strain": 0.56, "band_gap_eV": [1.271, 1.285, 1.201], "rise_of_the_valence_top_beyond_its_mean_slope_meV": [60, 0, 34], "what_spin–orbit_coupling_would_add_to_that_rise_meV": [-25, 0, -7], "charge_+2": {"direction": ["[1 1 0]", null, "[1 -1 0]"], "change_in_formation_energy_meV": [150, 0, 4], "the_same_at_the_conduction_band_meV": [122, 0, -164], "mean_distance_from_Se_to_its_4_nearest_Ga_Å": [2.566, 2.572, 2.579], "mean_distance_from_H_to_its_1_nearest_As_Å": [1.542, 1.541, 1.544]}, "charge_0": {"direction": ["[1 -1 0]", null, "[1 1 0]"], "change_in_formation_energy_meV": [11, 0, -27], "mean_distance_from_H_to_its_1_nearest_Ga_Å": [1.618, 1.617, 1.618], "mean_distance_from_Se_to_its_3_nearest_Ga_Å": [2.487, 2.493, 2.494]}, "(+2/0)_above_the_valence_band_eV": [0.273, 0.342, 0.327]}}, "run_times": ["HSE06 relaxation and search for lower states of the perfect supercell, in the DFT code (256 atoms): 126 s on one H200.", "HSE06 relaxation and search for lower states, in the DFT code, 2 runs (257 atoms): 156 to 162 s each on one H100.", "HSE06 relaxations and searches for lower states under strain of the perfect supercell, in the DFT code (256 atoms): 252 s on one H100.", "HSE06 relaxations and searches for lower states under strain of the perfect supercell, in the DFT code, 4 runs (256 atoms): 242 to 463 s each on one H200.", "HSE06 relaxations and searches for lower states under strain, in the DFT code, 2 runs (257 atoms): 1,208 to 1,241 s each on one H100.", "DD-r²SCAN relaxation and search for lower states of the perfect supercell, in the DFT code (256 atoms): 180 s on one H100.", "DD-r²SCAN relaxation and search for lower states, in the DFT code, 2 runs (257 atoms): 202 to 225 s each on one H100.", "r²SCAN relaxation and search for lower states of the perfect supercell, in the DFT code (256 atoms): 332 s on 32 vCPUs (AMD EPYC).", "r²SCAN relaxation and search for lower states, in the DFT code, 2 runs (257 atoms): 714 to 1,036 s each on 32 vCPUs (AMD EPYC 9755, Intel Xeon 6975P-C)."]}